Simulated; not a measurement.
{"series": "Ordered monolayers: R = dodecyl; bare tetragonal SrTiO₃(001), SrO-ended; 2.20 molecules per nm²", "what_changes": "the head", "about": "These values are gathered from the members' own records, and the series may have further members that aren't given here. A pair of members is compared in the methods that have both. The methods disagree on it if two put it in opposite orders, each by more than any stated margin, and it's otherwise too close to tell if one is within that margin. Signs are counted likewise. A percentage is null where the mean size is within the margin. Agreement between methods doesn't show that they're right.", "quantities": [{"quantity": "the energy of the equation, per molecule, in eV", "methods_and_checks": ["Plane-wave PAW DFT in VASP 6.6.1, at 0 K with no vibrations. rev-vdW-DF2 relaxed the structures, and r²SCAN+rVV10, optB88-vdW and BEEF-vdW are single points on those. This slab is thin: with four more planes, one layer's change of work function grew by 0.29 eV (12%), and the energy moved by at most 0.05 eV (4%). These calculations missed our marks against measured monolayers, as their changes of work function are off by 69 to 87%, mostly too negative, and their energies are unchecked. A second, harder search of 55 random layers found a packing over 0.1 eV lower for 3 of them, by up to 0.3 eV (16%). It moved their changes of work function, which depend strongly on the packing, by about 0.14 eV (12%) on average, and by up to 1.6 eV."], "members": [{"member": "R–PO(OH)₂ → RPO₃H* + H*", "note": "Protons moved as it relaxed. In each cell the molecules have given 4 to the face, where by the equation they give 2. The values are of the relaxed structure. One of the face's Sr has moved by 1.2 Å under the layer, and the values include that change of the face.", "rev-vdW-DF2": -4.17, "r²SCAN+rVV10": -4.44, "optB88-vdW": -4.71, "BEEF-vdW": -3.94}, {"member": "R–SO₃H → RSO₃* + H*", "rev-vdW-DF2": -3.79, "r²SCAN+rVV10": -4.04, "optB88-vdW": -4.34, "BEEF-vdW": -3.68}], "agreement": {"margin": 0.1, "all methods": {"on_each_member's_sign": {"agree": 2, "disagree": 0}, "on_each_pair's_order": {"agree": 1, "disagree": 0}}, "r²SCAN+rVV10 against rev-vdW-DF2": {"on_each_member's_sign": {"agree": 2, "disagree": 0}, "on_each_pair's_order": {"agree": 1, "disagree": 0}, "mean_difference": -0.26, "mean_absolute_difference_as_percent_of_the_mean_size": 6.5, "mean_absolute_difference_in_changes_between_members_as_percent_of_their_mean_size": 5.3}, "optB88-vdW against rev-vdW-DF2": {"on_each_member's_sign": {"agree": 2, "disagree": 0}, "on_each_pair's_order": {"agree": 1, "disagree": 0}, "mean_difference": -0.545, "mean_absolute_difference_as_percent_of_the_mean_size": 13.7, "mean_absolute_difference_in_changes_between_members_as_percent_of_their_mean_size": 2.6}, "BEEF-vdW against rev-vdW-DF2": {"on_each_member's_sign": {"agree": 2, "disagree": 0}, "on_each_pair's_order": {"agree": 1, "disagree": 0}, "mean_difference": 0.17, "mean_absolute_difference_as_percent_of_the_mean_size": 4.3, "mean_absolute_difference_in_changes_between_members_as_percent_of_their_mean_size": 31.6}}}, {"quantity": "the change of work function, in eV", "methods_and_checks": ["Plane-wave PAW DFT in VASP 6.6.1, at 0 K with no vibrations. rev-vdW-DF2 relaxed the structures, and r²SCAN+rVV10, optB88-vdW and BEEF-vdW are single points on those. This slab is thin: with four more planes, one layer's change of work function grew by 0.29 eV (12%), and the energy moved by at most 0.05 eV (4%). These calculations missed our marks against measured monolayers, as their changes of work function are off by 69 to 87%, mostly too negative, and their energies are unchecked. A second, harder search of 55 random layers found a packing over 0.1 eV lower for 3 of them, by up to 0.3 eV (16%). It moved their changes of work function, which depend strongly on the packing, by about 0.14 eV (12%) on average, and by up to 1.6 eV."], "members": [{"member": "R–PO(OH)₂ → RPO₃H* + H*", "note": "Protons moved as it relaxed. In each cell the molecules have given 4 to the face, where by the equation they give 2. The values are of the relaxed structure. One of the face's Sr has moved by 1.2 Å under the layer, and the values include that change of the face.", "rev-vdW-DF2": 1.89, "r²SCAN+rVV10": 2.06, "optB88-vdW": 1.92, "BEEF-vdW": 2.02}, {"member": "R–SO₃H → RSO₃* + H*", "rev-vdW-DF2": 1.61, "r²SCAN+rVV10": 1.74, "optB88-vdW": 1.62, "BEEF-vdW": 1.67}], "agreement": {"margin": 0.3, "all methods": {"on_each_member's_sign": {"agree": 2, "disagree": 0}, "on_each_pair's_order": {"agree": 0, "disagree": 0, "too_close_to_tell": 1}}, "r²SCAN+rVV10 against rev-vdW-DF2": {"on_each_member's_sign": {"agree": 2, "disagree": 0}, "on_each_pair's_order": {"agree": 0, "disagree": 0, "too_close_to_tell": 1}, "mean_difference": 0.15, "mean_absolute_difference_as_percent_of_the_mean_size": 8.6, "mean_absolute_difference_in_changes_between_members_as_percent_of_their_mean_size": null}, "optB88-vdW against rev-vdW-DF2": {"on_each_member's_sign": {"agree": 2, "disagree": 0}, "on_each_pair's_order": {"agree": 0, "disagree": 0, "too_close_to_tell": 1}, "mean_difference": 0.02, "mean_absolute_difference_as_percent_of_the_mean_size": 1.1, "mean_absolute_difference_in_changes_between_members_as_percent_of_their_mean_size": null}, "BEEF-vdW against rev-vdW-DF2": {"on_each_member's_sign": {"agree": 2, "disagree": 0}, "on_each_pair's_order": {"agree": 0, "disagree": 0, "too_close_to_tell": 1}, "mean_difference": 0.095, "mean_absolute_difference_as_percent_of_the_mean_size": 5.4, "mean_absolute_difference_in_changes_between_members_as_percent_of_their_mean_size": null}}}]}